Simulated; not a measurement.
{"formula": "FrBrCl", "space_group": "I4/mmm", "property": "relaxed structure and formation energy", "method": {"name": "r²SCAN+rVV10", "program": "dft", "known_error": "On compounds with a large volume per atom in our tests, it missed measured formation enthalpies by 0.06 eV per atom and volumes by 1.7% on average."}, "notes": ["The values with spin–orbit coupling rest on a further run, with no atom moved. All the others leave it out.", "The hull is built from a list of measured and predicted phases of these elements, in the same method. Most of those were relaxed by a learned potential and then loosely by DFT, which in a few left the potential's cell as it was.", "The formation energy is relative to bcc Fr (a calculated form, as the solid has never been made), solid Br₂ and Cl₂ molecules.", "Nearly all the compounds of Fr from which the hull is built are copies of like elements' compounds, so a missing competing phase is likelier than usual.", "Francium has no stable isotope, so this crystal is radioactive.", "The gap of a halide in r²SCAN+rVV10 is typically 25 to 35% too narrow, by our tests."], "structure": {"cell": {"a": 4.824, "c": 21.459}, "sites": [["Fr", "4e", 0, 0, 0.1498], ["Br", "4e", 0, 0, 0.4429], ["Cl", "4e", 0, 0, 0.3113]], "relaxed_in": "r²SCAN+rVV10", "before_relaxation": {"source": "a guess, made by putting other elements into another crystal's structure, with its cell estimated from like compounds, by learned potentials and a fit to DFT's volumes", "space_group": "C2/m", "cell": {"a": 22.489, "b": 4.9, "c": 4.886, "beta": 100.44}, "sites": [["Fr", "4i", 0.1542, 0, 0.156], ["Br", "4i", 0.444, 0, 0.4418], ["Cl", "4i", 0.3129, 0, 0.3146]]}}, "values": {"formation_energy_eV_per_atom": -1.524, "energy_above_hull_meV_per_atom": 23, "band_gap_eV": 2.65, "gap_is_direct": true, "least_direct_gap_eV": 2.65, "density_g_per_cm3": 4.5, "volume_Å3_per_atom": 41.62, "magnetic_order": "none", "formation_energy_with_spin_orbit_eV_per_atom": -1.524, "band_gap_with_spin_orbit_eV": 2.62, "least_direct_gap_with_spin_orbit_eV": 2.62, "dimensions_of_bonding": 3, "is_polar": false, "nearest_neighbours_Å": {"Br–Br": 2.45, "Br–Cl": 2.82, "Fr–Cl": 3.46}, "neighbours": {"Fr": "5 Cl (1 at 3.46 and 4 at 3.51 Å) and 4 Br at 3.95 Å", "Br": "1 Br at 2.45 Å, 1 Cl at 2.82 Å (Br–Br–Cl 180°) and 4 Fr at 3.95 Å", "Cl": "1 Br at 2.82 Å and 5 Fr (1 at 3.46 and 4 at 3.51 Å)"}, "lowest_mixture_of_other_formulas": [{"formula": "FrBr3", "space_group": "Pnma", "share_of_atoms": 0.333, "formation_energy_eV_per_atom": -1.066, "structure_is_by_analogy": true}, {"formula": "FrCl", "space_group": "Pm-3m", "share_of_atoms": 0.333, "formation_energy_eV_per_atom": -2.266, "structure_is_by_analogy": true}, {"formula": "FrBrCl2", "space_group": "R-3m", "share_of_atoms": 0.333, "formation_energy_eV_per_atom": -1.308, "structure_is_by_analogy": true}], "energy_above_that_mixture_meV_per_atom": 23}, "notes_on_the_results": {"notes": ["DFT reaches this structure both by itself and after a learned potential has taken the relaxation's first steps. No distortion of lower symmetry was looked for, except any that an order of spins or orbitals brings, so the crystal may be unstable against one.", "The crystal's relaxation began in space group C2/m with 6 atoms in the primitive cell, and ended within 0.03 Å of the higher symmetry of space group I4/mmm.", "Another structure of this formula, one built by analogy with a form of CsBrCl, in space group C2/m, is level with the crystal, and has nearly the same volume.", "No moments survive from a start with parallel spins.", "The band gap is direct, at the zone-boundary point k = (0, 0, 1). The valence bands are as high at a point near k = (0.17, 0, 1), to within 0.01 eV. Here k is in the reciprocal axes of the conventional cell."]}, "run_times": {"relaxation_and_ground_state": ["The learned potential PET-MAD, first guess at the structure, which DFT may not use (6 atoms): 12 s on 4 vCPUs (AMD EPYC).", "r²SCAN+rVV10 single point, 3 runs (6 atoms): from 22 s (25 k-points) to 58 s (35 k-points, spin-polarised) on 4 vCPUs (Intel Xeon), summing to 2.1 min.", "r²SCAN+rVV10 relaxation, 3 runs (6 atoms): from 82 s (48 k-points, 2 steps) to 3.4 min (45 k-points, 10 steps) on 4 vCPUs (Intel Xeon), summing to 6.5 min.", "r²SCAN+rVV10 relaxation (6 atoms, 144 k-points, 2 steps): 38 s on 16 vCPUs (Intel Xeon).", "r²SCAN+rVV10 single point with band energies, 2 runs (6 atoms, 48 k-points): 27 s (bands at 23 k-points) and 49 s (bands at 63 k-points) on 4 vCPUs (Intel Xeon).", "r²SCAN+rVV10+SOC single point with band energies (6 atoms, 25 k-points, bands at 12 k-points): 14 s on 16 vCPUs (AMD EPYC).", "Together these used 54 vCPU-minutes."]}}